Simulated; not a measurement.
{"series": "Paramagnetic pairs with Ti on a site of Hf in polar orthorhombic HfO₂, at the charge -3", "what_changes": "its partner (a small v is a vacancy)", "about": "These values are gathered from the members' own records, and the series may have further members that aren't given here. A pair of members is compared in the methods that have both. The methods disagree on it if two put it in opposite orders, each by more than any stated margin, and it's otherwise too close to tell if one is within that margin. Signs are counted likewise. A percentage is null where the mean size is within the margin. Agreement between methods doesn't show that they're right.", "quantities": [{"quantity": "the principal hyperfine coupling of ¹⁷⁷Hf, for the shell and along the axis where it's largest in HSE06, in MHz", "methods_and_checks": ["These are calculated by DFT in VASP, in HSE06, a dielectric-dependent PBE0, r²SCAN and PBEsol, all at HSE06's static structure, with no spin–orbit coupling. Even in the hybrids, a small isotropic part can be off by tens of per cent or more for that reason, as each record's tests on radicals show. Each cell has one k-point. For the same spin density a coupling goes as 1/S. Against measured couplings, HSE06's median error in size was 7% for nuclei other than transition-metal guests' own, which passed our check, and 39% for those, which missed it: d³ and d⁵ ions were too small, and the d⁷ and d⁸ ions of Co, Ni and Cu too large."], "members": [{"member": "H_i, S = 1", "note": "its own record has a further note; the PAW file's error in its metal's a is large", "HSE06": 4.78, "DD-PBE0": 5.04, "r²SCAN": 4.96, "PBEsol": 7.26}, {"member": "Si_Hf, S = 3/2", "note": "another state is close; its own record has a further note; the PAW file's error in its metal's a is large", "HSE06": 4.08, "DD-PBE0": 4.23, "r²SCAN": 4.0, "PBEsol": 5.3}], "agreement": {"margin": 1.0, "all methods": {"on_each_member's_sign": {"agree": 2, "disagree": 0}, "on_each_pair's_order": {"agree": 0, "disagree": 0, "too_close_to_tell": 1}}, "DD-PBE0 against HSE06": {"on_each_member's_sign": {"agree": 2, "disagree": 0}, "on_each_pair's_order": {"agree": 0, "disagree": 0, "too_close_to_tell": 1}, "mean_difference": 0.205, "mean_absolute_difference_as_percent_of_the_mean_size": 4.6, "mean_absolute_difference_in_changes_between_members_as_percent_of_their_mean_size": null}, "r²SCAN against HSE06": {"on_each_member's_sign": {"agree": 2, "disagree": 0}, "on_each_pair's_order": {"agree": 0, "disagree": 0, "too_close_to_tell": 1}, "mean_difference": 0.05, "mean_absolute_difference_as_percent_of_the_mean_size": 2.9, "mean_absolute_difference_in_changes_between_members_as_percent_of_their_mean_size": null}, "PBEsol against HSE06": {"on_each_member's_sign": {"agree": 2, "disagree": 0}, "on_each_pair's_order": {"agree": 0, "disagree": 0, "too_close_to_tell": 1}, "mean_difference": 1.85, "mean_absolute_difference_as_percent_of_the_mean_size": 41.8, "mean_absolute_difference_in_changes_between_members_as_percent_of_their_mean_size": null}}}, {"quantity": "the principal hyperfine coupling of ¹⁷O, for the shell and along the axis where it's largest in HSE06, in MHz", "methods_and_checks": ["These are calculated by DFT in VASP, in HSE06, a dielectric-dependent PBE0, r²SCAN and PBEsol, all at HSE06's static structure, with no spin–orbit coupling. Even in the hybrids, a small isotropic part can be off by tens of per cent or more for that reason, as each record's tests on radicals show. Each cell has one k-point. For the same spin density a coupling goes as 1/S. Against measured couplings, HSE06's median error in size was 7% for nuclei other than transition-metal guests' own, which passed our check, and 39% for those, which missed it: d³ and d⁵ ions were too small, and the d⁷ and d⁸ ions of Co, Ni and Cu too large."], "members": [{"member": "H_i, S = 1", "note": "its own record has a further note; the PAW file's error in its metal's a is large", "HSE06": 3.39, "DD-PBE0": 3.32, "r²SCAN": 1.7, "PBEsol": 3.98}, {"member": "Si_Hf, S = 3/2", "note": "another state is close; its own record has a further note; the PAW file's error in its metal's a is large", "HSE06": -30.0, "DD-PBE0": -29.9, "r²SCAN": -30.3, "PBEsol": -28.6}], "agreement": {"margin": 1.0, "all methods": {"on_each_member's_sign": {"agree": 2, "disagree": 0}, "on_each_pair's_order": {"agree": 1, "disagree": 0}}, "DD-PBE0 against HSE06": {"on_each_member's_sign": {"agree": 2, "disagree": 0}, "on_each_pair's_order": {"agree": 1, "disagree": 0}, "mean_difference": 0.015, "mean_absolute_difference_as_percent_of_the_mean_size": 0.5, "mean_absolute_difference_in_changes_between_members_as_percent_of_their_mean_size": 0.5}, "r²SCAN against HSE06": {"on_each_member's_sign": {"agree": 2, "disagree": 0}, "on_each_pair's_order": {"agree": 1, "disagree": 0}, "mean_difference": -0.995, "mean_absolute_difference_as_percent_of_the_mean_size": 6.0, "mean_absolute_difference_in_changes_between_members_as_percent_of_their_mean_size": 4.2}, "PBEsol against HSE06": {"on_each_member's_sign": {"agree": 2, "disagree": 0}, "on_each_pair's_order": {"agree": 1, "disagree": 0}, "mean_difference": 0.995, "mean_absolute_difference_as_percent_of_the_mean_size": 6.0, "mean_absolute_difference_in_changes_between_members_as_percent_of_their_mean_size": 2.4}}}]}